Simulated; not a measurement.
{"series": "Wet etching by H₃O⁺ (hydrolysis), with 3 further water molecules: MH–H with two M′H₃ groups", "what_changes": "the elements M and M′", "about": "These values are gathered from the members' own records, and the series may have further members that aren't given here. A pair of members is compared in the methods that have both. The methods disagree on it if two put it in opposite orders, each by more than any stated margin, and it's otherwise too close to tell if one is within that margin. Signs are counted likewise. A percentage is null where the mean size is within the margin. Agreement between methods doesn't show that they're right.", "quantities": [{"quantity": "the free-energy barrier at 25 °C, in kJ/mol, as the largest rise from the separate reactants, their complex or an intermediate", "methods_and_checks": ["Each cluster is a free molecule, whose name gives the bond that breaks after a dash, or as atoms 1 and 2 of its SMILES, and one step's rate isn't a film's etch rate. The functionals' values are def2-TZVPD single points by PySCF 2.15.1, in SMD water unless another continuum is named, on B3LYP-D4's structures, which a learned potential proposed, and with B3LYP-D4's vibrations. Any CCSD(T) is Psi4 1.11's DLPNO, with MP2's correction to the basis limit and ωB97M-V's solvation. The separate reactants are the cluster alone, and the etchant with its waters, each at 1 mol/L but for water, which is pure. Every method's barrier is along the path whose top is the lowest found by ωB97M-V, though it may start from a minimum beside that path, and every method's highest free energy is on that same path, which needn't be the lowest by the other methods. These calculations missed their check against measurements. ωB97M-V's barriers are 13 kJ/mol (17%) off on average for molecules in water, and order 49 of 53 clearly different pairs rightly, but its differences are about as far off as the measured ones are large. Against films' etch rates it's 27 kJ/mol (30%) off for Si, Ge and their compounds, and 44 (54%) too low for metals' oxides. It orders only 24 of 35 clear pairs of films rightly, and wrongly makes nitride faster than silica in dilute HF, and Ge slower than Si in H₂O₂.", {"for": ["SiH(SiH₃)₂–H", "SiH(GeH₃)₂–H"], "about": "H₃O⁺ has to stay beside the bond, and one of its own few waters attacks, so its barrier is probably higher than in a bath. "}, "Water's own path also runs in such a bath, so a barrier above water's doesn't mean that this etchant slows the step."], "members": [{"member": "SiH(SiH₃)₂–H", "note": "Direct.", "PBE0-D3(BJ)": 133.5, "r²SCAN-D4": 127.1, "LC-ωPBE-D3(BJ)": 139.4, "CCSD(T)": 150.4, "ωB97M-V in C-PCM": 138.7}, {"member": "SiH(GeH₃)₂–H", "note": "Direct.", "PBE0-D3(BJ)": 129.0, "r²SCAN-D4": 124.5, "LC-ωPBE-D3(BJ)": 134.2, "ωB97M-V in C-PCM": 151.7}, {"member": "GeH(SiH₃)₂–H", "note": "Direct.", "ωB97M-V": 148.3, "PBE0-D3(BJ)": 145.6, "r²SCAN-D4": 137.9, "LC-ωPBE-D3(BJ)": 154.3, "ωB97M-V in C-PCM": 148.9}, {"member": "GeH(GeH₃)₂–H", "note": "Direct.", "ωB97M-V": 140.5, "PBE0-D3(BJ)": 136.7, "r²SCAN-D4": 129.7, "LC-ωPBE-D3(BJ)": 145.7, "ωB97M-V in C-PCM": 148.2}]}, {"quantity": "the path's highest free energy above the separate reactants at 25 °C, in kJ/mol", "methods_and_checks": ["Each cluster is a free molecule, whose name gives the bond that breaks after a dash, or as atoms 1 and 2 of its SMILES, and one step's rate isn't a film's etch rate. The functionals' values are def2-TZVPD single points by PySCF 2.15.1, in SMD water unless another continuum is named, on B3LYP-D4's structures, which a learned potential proposed, and with B3LYP-D4's vibrations. Any CCSD(T) is Psi4 1.11's DLPNO, with MP2's correction to the basis limit and ωB97M-V's solvation. The separate reactants are the cluster alone, and the etchant with its waters, each at 1 mol/L but for water, which is pure. Every method's barrier is along the path whose top is the lowest found by ωB97M-V, though it may start from a minimum beside that path, and every method's highest free energy is on that same path, which needn't be the lowest by the other methods. These calculations missed their check against measurements. ωB97M-V's barriers are 13 kJ/mol (17%) off on average for molecules in water, and order 49 of 53 clearly different pairs rightly, but its differences are about as far off as the measured ones are large. Against films' etch rates it's 27 kJ/mol (30%) off for Si, Ge and their compounds, and 44 (54%) too low for metals' oxides. It orders only 24 of 35 clear pairs of films rightly, and wrongly makes nitride faster than silica in dilute HF, and Ge slower than Si in H₂O₂.", {"for": ["SiH(SiH₃)₂–H", "SiH(GeH₃)₂–H"], "about": "H₃O⁺ has to stay beside the bond, and one of its own few waters attacks, so its barrier is probably higher than in a bath. "}, "Water's own path also runs in such a bath, so a barrier above water's doesn't mean that this etchant slows the step."], "members": [{"member": "SiH(SiH₃)₂–H", "PBE0-D3(BJ)": 133.5, "r²SCAN-D4": 127.1, "LC-ωPBE-D3(BJ)": 139.4, "CCSD(T)": 150.4, "ωB97M-V in C-PCM": 138.7}, {"member": "SiH(GeH₃)₂–H", "PBE0-D3(BJ)": 129.0, "r²SCAN-D4": 124.5, "LC-ωPBE-D3(BJ)": 134.2, "ωB97M-V in C-PCM": 151.7}, {"member": "GeH(SiH₃)₂–H", "ωB97M-V": 148.3, "PBE0-D3(BJ)": 145.6, "r²SCAN-D4": 137.9, "LC-ωPBE-D3(BJ)": 154.3, "ωB97M-V in C-PCM": 148.9}, {"member": "GeH(GeH₃)₂–H", "ωB97M-V": 140.5, "PBE0-D3(BJ)": 136.7, "r²SCAN-D4": 129.7, "LC-ωPBE-D3(BJ)": 145.7, "ωB97M-V in C-PCM": 148.2}]}]}